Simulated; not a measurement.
{"reaction": "TaI5 + SiH2Cl2 → TaHI4 + SiHCl2I", "what": "Exchange of ligands in the gas: I on Ta changes places with H on the Si of SiH2Cl2.", "about": "One reaction of two uncharged molecules in the gas. The first is a precursor for atomic layer or chemical vapour deposition, a fragment of one or the product of its earlier exchanges, and the other a co-reactant, etchant, by-product or radical that it may meet. Such reactions run where doses overlap, and are only analogues of those on a surface. The reaction was listed by rule, so the same pair may react faster in another way, and its molecules may never have been made. Each is taken as a monomer, though some, such as BH3 and many of Al's, dimerise. Formulas show which atoms are joined, and no multiple bonds.", "method": {"program": "PySCF 2.15.1, in Gaussian basis sets with density fitting. Elements beyond Kr have scalar-relativistic core potentials, and lighter ones no relativity.", "search": "The learned potential OrbMol-v2 searched each molecule's shapes, conformers and spins. It sought the path from random guesses with the bonds half made, and by drawing the free molecules together, and followed each saddle down on both sides. Isomers of one complex are taken to interconvert freely.", "structures": "The lowest few forms of each molecule and the lowest path's saddles were relaxed in ωB97X-D3(BJ), in def2-TZVP with def2-SVP on C and H. So were that path's intermediates, and the reactants' complex and the deepest one where the potential binds them by over 34 kJ/mol, in one whole spin. That functional also gave the harmonic vibrations (by finite differences), the dipoles, the Mayer bond orders and the Hirshfeld charges, whose free atoms are spherical, spin-restricted Hartree–Fock ones.", "energies": "Single points on those structures in def2-TZVPD, with no counterpoise correction. ωB97M-V is the main method, and each molecule has the spin that is lowest in it. Open shells are unrestricted, and so is a singlet saddle, pair's complex or molecule with a partly filled d shell, where ωB97X-D3(BJ) finds that lower. Those states were tested for stability only in that functional, from which the others start. The d⁰ molecules of Cr, Ru and Os were tested too, unless a doubt says otherwise, but are taken as open shells only where all four functionals prefer that by 8 kJ/mol or more, since exact exchange favours it. Other singlet molecules are restricted and untested. r²SCAN has no exact exchange, and usually puts barriers too low. Spin–orbit coupling is left out, but for the levels of free O, OH and halogen atoms, which are from separate first-order PBE0 runs in our DFT code.", "CCSD(T)": "On restricted Hartree–Fock orbitals with a frozen core, in def2-TZVPP, plus MP2's change on going to def2-QZVPP. It isn't extrapolated to a complete basis. Transition metals' outer s and p shells, and the d shells of Ga to Br and In to I, are correlated in these valence bases with no counterpoise correction, which overbinds their saddles and complexes (by up to 26 kJ/mol, or 39%, in a few tests in MP2).", "thermal_terms": "Ideal gases at 1 bar, of rigid rotors with unscaled harmonic vibrations, each in one conformer. The entropy of modes under about 100 cm⁻¹ is damped by Grimme's formula. All the methods share these terms.", "rates": "Transition-state theory from the free reactants over each saddle, with Eckart's tunnelling. That is in series with their meeting, as hard spheres 5 Å across, and with the products' parting, by detailed balance with such a meeting (or for a single product, with its falling apart at kT/h). They're forward rates, in the limit of high pressure, with any complex in a steady state. An error of 10 kJ/mol changes one eightfold at 300 °C. The shared entropies' error can be tenfold too, and isn't in the spread."}, "known_errors": ["Against measurements on small molecules, ωB97M-V missed three of our five marks. Its reaction enthalpies are off by 7 kJ/mol on average (8%) in 27 cases with no transition metal, which passed, and by 20 (24%) in 14 with one, which missed. Its 16 rates of abstraction are off threefold on average, which passed. Its 12 other rates are off twentyfold, and their changes between like cases by 106%, which missed. The worst are its only two of transition metals: Ti(NMe2)4 with NH3 is ten million times too slow, for no known reason, and Fe(CO)4 with H2, which changes spin, 20,000 times too fast. Its 20 activation energies are off by 7 kJ/mol (42%), which missed. In that order CCSD(T), which lacks that Ti case, is off by 6%, 16%, elevenfold, eightfold and 21%. Four more cases have no calculated rate. Nearly all the rates are of silanes and germanes, and none is of Mo, W, Ru, Rh or Ir, nor of an exchange between centres, a silylation, an addition to an oxo or a transfer of O.", "In 47 random cases with a rate, most of them small, a separate search from other random starts gave one over ten times higher in 1 (2%), by 300,000 times, and over ten times lower in 2.", "DFT refines only the potential's lowest saddle for a stage, unless that fails. "], "molecules": {"TaI5": {"spin": "singlet", "reacting_bonds": ["Ta–I 2.61 Å, order 1.26"], "charges_e": ["Ta +0.34"], "dipole_D": 0.01, "symmetry_number": 6}, "SiH2Cl2": {"spin": "singlet", "reacting_bonds": ["Si–H 1.47 Å, order 0.94"], "charges_e": ["Si +0.35"], "dipole_D": 1.23, "symmetry_number": 2}, "TaHI4": {"spin": "singlet", "reacting_bonds": ["Ta–H 1.72 Å, order 0.93"], "charges_e": ["Ta +0.34"], "dipole_D": 0.78, "symmetry_number": 2}, "SiHCl2I": {"spin": "singlet", "reacting_bonds": ["Si–I 2.40 Å, order 1.21"], "charges_e": ["Si +0.30"], "dipole_D": 0.76, "symmetry_number": 1}}, "reaction_enthalpy_at_298_K_kJ_mol": {"ωB97M-V": 12.9, "PW6B95-D3(BJ)": 29.7, "PBE0-D3(BJ)": 20.5, "r²SCAN-D4": 19.3, "CCSD(T)": 27.9, "range": "16.8 kJ/mol, 76% of their mean size", "signs": "agree"}, "of_which_zero_point_kJ_mol": -0.2, "reaction_entropy_at_298_K_J_mol_K": 20.6, "ωB97M-V_reaction_free_energy_at_1_bar_kJ_mol": {"100 °C": 4.9, "200 °C": 2.4, "300 °C": -0.1, "400 °C": -2.8}, "paths": [{"whole_spin": "singlet", "tries": 192, "path": "The lowest found. A lower one may exist.", "stages": [{"saddle_between": "the reactants' complex and the products' complex, by descents in DFT", "imaginary_mode_cm-1": "54i", "enthalpy_over_the_free_reactants_at_298_K_kJ_mol": {"ωB97M-V": 63.2, "PW6B95-D3(BJ)": 48.5, "PBE0-D3(BJ)": 48.9, "r²SCAN-D4": 66.3, "range": "17.8 kJ/mol, 31% of their mean size", "signs": "agree"}, "of_which_zero_point_kJ_mol": 2.8, "entropy_at_298_K_J_mol_K": -184.8, "parting": ["Ta–I 2.83 Å, order 0.67", "Si–H 1.64 Å, order 0.42"], "forming": ["Ta–H 1.85 Å, order 0.43", "Si–I 2.62 Å, order 0.73"], "other_bonds_between_the_two": ["Ta–Si 3.25 Å, order 0.20"], "charge_on_the_first_reactants_atoms_e": 0.15, "structure_Å": "Ta 0.00 0.00 0.00; I 2.18 -1.37 -0.35; I -1.50 -1.83 1.18; I 0.94 2.41 -0.58; I -1.40 -0.11 -2.18; I 0.80 0.62 2.64; Cl -3.51 1.34 1.70; Si -1.55 1.72 2.27; H -1.13 3.07 1.88; H -1.25 1.12 0.78; Cl -1.88 1.72 4.32"}]}], "rates": {"°C": [100, 200, 300, 400], "log10_rate_constant_cm3_per_molecule_and_s": {"ωB97M-V": [-25.0, -23.0, -21.7, -20.7], "PW6B95-D3(BJ)": [-22.9, -21.4, -20.4, -19.6], "PBE0-D3(BJ)": [-23.0, -21.4, -20.4, -19.6], "r²SCAN-D4": [-25.4, -23.4, -22.0, -21.0], "range": [2.5, 2.0, 1.6, 1.4]}, "ωB97M-V_log10_chance_per_collision": [-15.4, -13.4, -12.2, -11.2], "ωB97M-V_limited_at_300_°C_by": "a saddle", "ωB97M-V_tunnelling_factor_at_the_highest_saddle": [1.0, 1.0, 1.0, 1.0]}, "run_times": ["search over shapes, conformers and spins, with the learned potential OrbMol-v2, 4 runs (5 to 6 atoms): 13 to 24 s each on 4 vCPUs (AMD EPYC, Intel Xeon).", "ωB97X-D3(BJ) relaxations and vibrations, and single points in four functionals, in PySCF, 3 runs (5 to 6 atoms): 113 to 1,069 s each on 8 vCPUs (AMD EPYC).", "ωB97X-D3(BJ) relaxations and vibrations, and single points in four functionals, in PySCF (5 atoms): 66 s on 4 vCPUs (AMD EPYC).", "search for a reaction's path, with the learned potential OrbMol-v2, 2 runs (11 atoms): 230 to 471 s each on 16 vCPUs (AMD EPYC).", "ωB97X-D3(BJ) saddle search and vibrations, and single points in four functionals, in PySCF (11 atoms): 6,847 s on 16 vCPUs (AMD EPYC).", "CCSD(T) in a triple-zeta basis, and MP2 in that and a quadruple-zeta one, in PySCF (6 atoms): 3,998 s on 32 vCPUs (AMD EPYC).", "CCSD(T) in a triple-zeta basis, and MP2 in that and a quadruple-zeta one, in PySCF (5 atoms): 63 s on 4 vCPUs (AMD EPYC).", "CCSD(T) in a triple-zeta basis, and MP2 in that and a quadruple-zeta one, in PySCF (6 atoms): 2,129 s on 16 vCPUs (Intel Xeon).", "CCSD(T) in a triple-zeta basis, and MP2 in that and a quadruple-zeta one, in PySCF (5 atoms): 155 s on 8 vCPUs (AMD EPYC)."]}